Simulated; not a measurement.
{"title": "Diffusion of Sn through WSi₂, as an interstitial", "series": ["Guests in WSi₂, between the sites", "Sn in silicides, between the sites"], "method": "Plane-wave PAW DFT in our DFT code, in a neutral periodic cell of the ideal crystal, of fixed size, at 0 K, with no zero-point energy or spin–orbit coupling. The learned potential PET-OMat-S 1.0 proposed starting structures, and gives none of the values. r²SCAN relaxed them with quicker settings: a 2×2×2 k-mesh, a smearing of 0.2 eV, coarser grids, larger cores for a host's late metals, and plane waves that fade out around 390 eV. r²SCAN's energies are single points at those structures, on a 5×5×5 mesh (interpolated from a coarser one) with that cutoff at 390 eV and a search for lower electronic and magnetic states, and are extrapolated from a smearing of 0.1 eV to none. PBEsol, RPBE and optB86b-vdW gave single points on the coarse mesh, with spin only where r²SCAN has moments and with those structures stretched to each one's own lattice, and take r²SCAN's correction for the mesh.", "search": "The potential found 11 forms and tried 73 paths between them. r²SCAN then made 14 relaxations, screened the saddles that could matter by single points, and made 9 climbing-image elastic bands, from bent starts. No saddle's vibrations were calculated. The search lets the guest push out a host atom that stays near, but adds no other defect to the ideal crystal. This is diffusion through the perfect lattice, while in a real film grain boundaries are often much faster.", "definitions": "The migration barrier is the highest saddle of the lowest path found on which the guest can travel without end, over the defect's lowest form. The highest saddle over the guest's own element is the solution energy plus the barrier. The guest comes from white (β) Sn. A relaxation volume is by how much the defect would swell the crystal at a fixed shape (which the bulk modulus also assumes), and directions are on the conventional cell's three axes.", "known_errors": "Interstitials' barriers in compounds haven't been checked against measurements. In tests, a final mesh 1.6 times as dense moved 9 barriers by 0.01 eV on average (0.4% of their size, and 0.03 eV at most), and 21 vacancies' formation energies by 0.03 eV on average (1.4% of their size, and 0.13 eV at most). Cells of twice the size moved 14 barriers by 0.09 eV on average (3.0% of their size, and 0.39 eV at most), and 12 vacancies' formation energies by 0.07 eV on average (2.3% of their size, and 0.29 eV at most). VASP in our DFT code's place moved 7 barriers by 0.01 eV on average (0.3% of their size, and 0.02 eV at most), and 4 vacancies' formation energies by 0.01 eV on average (0.3% of their size, and 0.02 eV at most). The search can miss a lower path or form. Of 53 routes that a test searched again, twice as hard and with other potentials, 4 ended with a saddle or a resting form over 0.1 eV lower, and 2 with one that much higher, by up to 23% of the barrier. ", "host": {"name": "WSi₂", "structure": "tetragonal MoSi₂ type", "space_group": "I4/mmm (139)", "r²SCAN lattice constants, Å": [3.212, 3.212, 7.804], "r²SCAN bulk modulus, GPa": 234, "supercell": "192 sites, at least 15.03 Å from their images", "formation energy, eV per atom": {"r²SCAN": -0.31, "PBEsol": -0.45, "RPBE": -0.3, "optB86b-vdW": -0.31}, "r²SCAN mean Bader charges, e": {"W": 0.09, "Si": -0.04}, "r²SCAN chemical potentials, in eV from the pure elements'": {"W-rich": {"W": 0.0, "Si": -0.47}, "Si-rich": {"W": -0.94, "Si": 0.0}}}, "values": {"migration barrier, eV": {"r²SCAN": 2.86, "PBEsol": 2.72, "RPBE": 2.63, "optB86b-vdW": 2.59}, "solution energy, eV": {"r²SCAN": 8.29, "PBEsol": 8.16, "RPBE": 7.99, "optB86b-vdW": 7.9}, "highest saddle over the guest's own element, eV": {"r²SCAN": 11.15, "PBEsol": 10.88, "RPBE": 10.62, "optB86b-vdW": 10.49}, "directions": "That barrier is for travel within the (0 0 1) plane or any equivalent.", "migration barrier in all three dimensions (an upper bound), eV": {"r²SCAN": 4.14, "PBEsol": 4.12, "RPBE": 3.83, "optB86b-vdW": 3.82}, "agreement": "r²SCAN, PBEsol, RPBE and optB86b-vdW put the migration barrier from 2.59 to 2.86 eV, a spread of 9% of r²SCAN's value."}, "rates": {"about": "Each is log₁₀ of a rate in s⁻¹, as ν exp(−E/kT) with that functional's energy. ν is 4.9 THz, the frequency in a sine-shaped well of the limiting hop's r²SCAN height, length and mass. That leaves out the entropy and the number of equivalent hops, which can add two or more decades, and an error of 0.1 eV is 0.75 decades at 400 °C.", "one interstitial's passages over the highest saddle": {"100 °C": {"r²SCAN": -26.0, "PBEsol": -24.1, "RPBE": -22.8, "optB86b-vdW": -22.3}, "400 °C": {"r²SCAN": -8.7, "PBEsol": -7.7, "RPBE": -7.0, "optB86b-vdW": -6.7}, "800 °C": {"r²SCAN": -0.8, "PBEsol": -0.1, "RPBE": 0.3, "optB86b-vdW": 0.5}}}, "the lowest form, in r²SCAN": {"form": "The guest is on a site of Si, 0.01 Å from its centre. An atom of Si (3.5 Å from the guest) lies off the sites, 2.19 Å from an atom of Si.", "guest's nearest atoms' distances, Å": {"W": [2.69, 2.73, 2.73, 2.73, 2.73], "Si": [2.71, 2.71, 2.72, 2.72, 2.72, 3.22, 3.22, 3.22, 3.25]}, "guest's moment, μB": 0.0, "relaxation volume, Å³": 28.0, "atoms around the guest (x y z from it, Å)": "W 0.00 -0.01 -2.69; Si 1.66 1.65 -1.37; Si -1.66 1.65 -1.37; Si 1.66 -1.67 -1.37; Si -1.66 -1.67 -1.37; Si 0.00 -0.63 2.65; W 1.69 1.67 1.34; W -1.69 1.67 1.34; W 1.69 -1.70 1.30; W -1.69 -1.70 1.30; Si 0.00 3.22 -0.01; Si 3.22 -0.01 -0.01; Si -3.22 -0.01 -0.01; Si 0.00 -3.25 -0.02"}, "the highest saddle, in r²SCAN": {"on a hop in which": "the guest moves 1.37 Å and an atom of Si moves 1.22 Å", "guest's nearest atoms' distances, Å": {"Si": [2.38, 2.38, 2.41, 2.42], "W": [2.64, 2.64, 2.65, 2.74]}, "guest's Bader charge, e": -0.55, "guest's Bader volume, Å³": 17.1, "guest's moment, μB": 0.0, "relaxation volume, Å³": 34.3, "atoms around the guest (x y z from it, Å)": "Si -0.13 2.29 -0.64; Si -0.13 -2.29 -0.64; Si -2.35 0.00 0.53; Si 2.39 0.00 0.37; W -0.13 1.78 1.95; W -0.13 -1.78 1.95; W 1.64 0.00 -2.09; W -1.82 0.00 -2.04; Si 1.46 0.00 3.10"}, "path": {"about": "Energies here are r²SCAN's with the quicker settings, over form A, which is the lowest with the final ones. These hops can be repeated without end, and each round advances the guest by 2.27 Å along [1 1 0] on average.", "forms": {"A": {"energy, eV": 0.0, "form": "The guest is on a site of Si, 0.01 Å from its centre. An atom of Si (3.5 Å from the guest) lies off the sites, 2.19 Å from an atom of Si."}, "B": {"energy, eV": 1.54, "form": "The guest is on a site of Si, 0.39 Å from its centre. An atom of Si (2.3 Å from the guest) lies off the sites, 2.14 Å from an atom of Si."}, "C": {"energy, eV": 2.84, "form": "The guest lies off the sites, 1.74 Å from the nearest. Empty or shared sites: Si (1.7 Å from the guest), Si (1.7 Å from the guest), Si (1.7 Å from the guest), Si (1.7 Å from the guest). An atom of Si (2.4 Å from the guest) lies off the sites, 2.35 Å from an atom of Si. An atom of Si (2.4 Å from the guest) lies off the sites, 2.35 Å from an atom of Si. An atom of Si (2.4 Å from the guest) lies off the sites, 2.35 Å from an atom of Si. An atom of Si (2.4 Å from the guest) lies off the sites, 2.35 Å from an atom of Si."}, "D": {"energy, eV": 0.38, "form": "The guest is on a site of Si, 0.05 Å from its centre. An atom of Si (3.7 Å from the guest) lies off the sites, 2.17 Å from an atom of Si."}}, "hops": [{"from": "B", "to": "C", "in which": "the guest moves 1.37 Å and an atom of Si moves 1.22 Å", "top, eV": 2.85}, {"from": "C", "to": "B", "in which": "the guest moves 1.37 Å and an atom of Si moves 1.22 Å", "top, eV": 2.85}, {"from": "B", "to": "D", "in which": "an atom of Si moves 1.49 Å and an atom of Si moves 1.36 Å", "top, eV": 1.67}, {"from": "D", "to": "D", "in which": "an atom of Si moves 1.82 Å and an atom of Si moves 1.82 Å", "top, eV": 2.19}, {"from": "D", "to": "B", "in which": "an atom of Si moves 1.49 Å and an atom of Si moves 1.36 Å", "top, eV": 1.67}]}, "run_times": ["r²SCAN relaxation of the perfect supercell, in our DFT code (192 atoms): 130 s on 16 vCPUs (AMD EPYC).", "r²SCAN single points at the full cutoff, on the fine mesh with a search for lower electronic states, and on the coarse mesh, in our DFT code, 3 runs (192 to 193 atoms): 874 to 2,282 s each on 32 vCPUs (AMD EPYC, Intel Xeon).", "single points in PBEsol, RPBE, optB86b-vdW, in our DFT code (192 atoms): 189 s on 8 vCPUs (AMD EPYC).", "relaxations of a reference crystal or molecule in each functional, in our DFT code, 8 runs (1 to 8 atoms): 4 to 53 s each on 8 vCPUs (AMD EPYC).", "a search for forms and paths with the learned potential PET-OMat-S 1.0, which only proposes structures, 2 runs (193 atoms): 1,788 to 3,287 s each on 8 vCPUs (AMD EPYC, Intel Xeon).", "a stretch of the search for the lowest path, which is many r²SCAN relaxations and elastic bands, in our DFT code, 3 runs (193 atoms): 2,520 to 3,211 s each on 16 vCPUs (AMD EPYC).", "r²SCAN single points at the full cutoff, on the fine mesh with a search for lower electronic states, and on the coarse mesh, in our DFT code (193 atoms): 47 s on one H100.", "single points in PBEsol, RPBE, optB86b-vdW, in our DFT code (193 atoms): 27 s on one H100."]}